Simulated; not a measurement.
{"formula": "SiAsSe3", "space_group": "R-3", "property": "phonon spectrum", "method": {"name": "harmonic phonons by finite displacements in r²SCAN+rVV10", "program": "The DFT code for the forces and phonopy 4.13 for the interpolation, with our own scripts for the force constants and sums", "known_error": "In our tests of r²SCAN on insulators without moments, the highest optical frequency at Γ, without any longitudinal shift, was typically 1.3% from the measured one (91 crystals) and the entropy at 298 K 1.2% (62), with nine in ten within about 6 and 4%, but one soft polar mode was 30% too low."}, "notes": ["The force constants are from frozen waves at 4 distinct wavevectors, on a superlattice that is at least 12 Å across.", "The LO–TO splitting is from Born charges and ε∞ found by perturbation theory with r²SCAN.", "The sums over the modes are given whether or not the crystal survives to each temperature, and leave out anharmonicity and thermal expansion.", "An instability between the calculated wavevectors could be missed, as could a weak one to a uniform strain.", "The Debye temperature is that of a Debye spectrum with the same mean frequency, and can lie far from the usual one, which rests on the sound waves.", "The dispersion's lines are in the reciprocal axes of the conventional cell, and run from Γ up to the wave that doubles the primitive cell. A point with * is interpolated, which is least sure for the lowest branches, and can make a real mode imaginary. At ζ = 0 the longitudinal modes have their shift for that direction.", "Wavevectors q are in the reciprocal axes of the conventional cell.", "The remaining notes are on the crystal's structure and ground state.", "The gap in r²SCAN+rVV10 is typically 20 to 30% too narrow, by our tests."], "caution": "Some of these results are doubtful; see the notes after them.", "values": {"has_imaginary_modes": null, "highest_frequency_cm-1": 546, "optical_frequencies_at_gamma_cm-1": [58, 60, 60, 69, 69, 87, 87, 89, 104, 121, 133, 133, 150, 150, 193, 202, 202, 210, 210, 227, 241, 316, 400, 400, 402, 402, 545], "frequencies_at_zone_boundary_cm-1": {"q = (0, 0, 3/2)": [12, 12, 37, 43, 59, 59, 73, 73, 82, 82, 85, 108, 115, 133, 133, 151, 151, 194, 202, 202, 207, 207, 227, 245, 318, 399, 399, 404, 404, 546], "q = (1/2, 0, 1/2)": [34, 46, 50, 52, 62, 64, 84, 84, 90, 92, 99, 100, 101, 112, 129, 133, 142, 192, 203, 206, 217, 228, 230, 233, 306, 406, 408, 420, 420, 545], "q = (0, 1/2, 1)": [35, 47, 49, 56, 59, 69, 79, 84, 84, 95, 99, 99, 100, 111, 129, 134, 142, 192, 203, 207, 216, 225, 230, 231, 306, 406, 408, 417, 421, 545]}, "dispersion_cm-1": {"(ζ, 0, 0)": {"ζ = 0": [0, 0, 0, 58, 60, 69, 69, 69, 87, 87, 89, 104, 121, 133, 134, 150, 150, 193, 202, 210, 210, 227, 227, 241, 316, 400, 400, 402, 421, 545], "ζ = 3/4*": [26, 36, 47, 54, 60, 61, 71, 76, 83, 86, 94, 105, 117, 123, 128, 142, 149, 193, 202, 206, 212, 223, 227, 239, 310, 403, 405, 411, 415, 546], "ζ = 3/2": [35, 47, 49, 56, 59, 69, 79, 84, 84, 95, 99, 99, 100, 111, 129, 134, 142, 192, 203, 207, 216, 225, 230, 231, 306, 406, 408, 417, 421, 545]}, "(ζ, ζ, 0)": {"ζ = 0": [0, 0, 0, 58, 60, 69, 69, 69, 87, 87, 89, 104, 121, 133, 134, 150, 150, 193, 202, 210, 210, 227, 227, 241, 316, 400, 400, 402, 421, 545], "ζ = 1/3*": [34, 38, 52, 69, 70, 71, 73, 80, 84, 90, 91, 92, 111, 113, 123, 139, 141, 192, 209, 210, 211, 227, 228, 229, 306, 412, 413, 415, 415, 545], "ζ = 1/2": [35, 47, 49, 56, 59, 69, 79, 84, 84, 95, 99, 99, 100, 111, 129, 134, 142, 192, 203, 207, 216, 225, 230, 231, 306, 406, 408, 417, 421, 545]}, "(0, 0, ζ)": {"ζ = 0": [0, 0, 0, 58, 60, 60, 69, 69, 87, 87, 89, 106, 122, 133, 133, 150, 150, 193, 202, 202, 210, 210, 227, 244, 318, 400, 400, 402, 402, 545], "ζ = 3/4*": [8, 8, 19, 54, 59, 59, 71, 71, 85, 85, 87, 107, 118, 133, 133, 151, 151, 193, 202, 202, 208, 208, 227, 244, 318, 400, 400, 403, 403, 546], "ζ = 3/2": [12, 12, 37, 43, 59, 59, 73, 73, 82, 82, 85, 108, 115, 133, 133, 151, 151, 194, 202, 202, 207, 207, 227, 245, 318, 399, 399, 404, 404, 546]}}, "density_of_states": {"bin_width_cm-1": 40, "percent_of_modes": [5, 20, 20, 11, 3, 19, 1, 3, 0, 0, 13, 0, 0, 3]}, "mean_frequency_cm-1": 182, "mean_frequency_by_element_cm-1": {"Si": 364, "As": 149, "Se": 133}, "debye_temperature_of_the_mean_frequency_K": 349, "widest_gap_cm-1": 124, "branch_groups": [{"branches": 17, "range_cm-1": [0, 151], "kinetic_energy_percent": {"Se": 75, "As": 18}}, {"branches": 1, "range_cm-1": [191, 194], "kinetic_energy_percent": {"Se": 92}}, {"branches": 6, "range_cm-1": [201, 245], "kinetic_energy_percent": {"Se": 54, "As": 45}}, {"branches": 1, "range_cm-1": [306, 318], "kinetic_energy_percent": {"Si": 60, "Se": 35}}, {"branches": 4, "range_cm-1": [399, 421], "kinetic_energy_percent": {"Si": 82, "Se": 17}}, {"branches": 1, "range_cm-1": [545, 546], "kinetic_energy_percent": {"Si": 97}}], "zero_point_energy_meV_per_atom": 33.9, "vibrational_free_energy_meV_per_atom": {"50 K": 33, "100 K": 27, "200 K": 5, "298 K": -28, "600 K": -170, "1000 K": -417}, "vibrational_entropy_J_per_K_mol_atoms": {"50 K": 6.1, "100 K": 14.7, "200 K": 27.5, "298 K": 36.3, "600 K": 52.9, "1000 K": 65.4}, "isochoric_heat_capacity_J_per_K_mol_atoms": {"50 K": 9.2, "100 K": 15.6, "200 K": 20.9, "298 K": 22.8, "600 K": 24.4, "1000 K": 24.7}, "isochoric_specific_heat_at_298_K_J_per_g_K": 0.336, "mean_on_site_force_constant_N_per_m": {"Si": 252, "As": 125, "Se": 117}, "rms_displacement_along_one_axis_at_298_K_Å": null, "rms_displacement_along_one_axis_at_0_K_Å": null, "rms_displacement_by_axis_at_298_K_Å": null}, "structure": {"cell": {"a": 6.425, "c": 21.658}, "sites": [["As", "6c", 0, 0, 0.1943], ["Si", "6c", 0, 0, 0.447], ["Se", "18f", -0.0115, 0.3287, 0.5893]], "relaxed_in": "r²SCAN+rVV10", "starting_structure": "a guess, made by putting other elements into a known structure and scaling its cell"}, "ground_state": {"method": "r²SCAN+rVV10", "program": "dft", "energy_above_hull_meV_per_atom": 66, "magnetic_order": "none"}, "notes_on_the_results": {"notes": ["The optical frequencies at Γ are without the shift of the longitudinal modes, which takes none above the highest.", "The zone's boundary is listed only where a wave doubles the cell. The softest mode there has 67% of its kinetic energy on Se and 24% on As, and moves the atoms mostly perpendicular to c.", "A mode at Γ or on the zone's boundary is too soft, beside the calculation's noise, to be sure of its frequency or that it's real, so the displacements are unsettled and may be far off, and the sums at 50 to 200 K are less sure than the rest.", "The remaining notes are on the crystal's structure and ground state.", "The crystal's relaxation moved far from the starting structure."]}, "run_times": {"this_property": ["r²SCAN+rVV10 single point (10 atoms, 128 k-points): 17 s on 4 vCPUs (AMD EPYC).", "r²SCAN+rVV10 single point, 47 runs: from 18 s (10 atoms, 128 k-points) to 44 s (20 atoms, 64 k-points) on 16 vCPUs (AMD EPYC), summing to 24 min.", "r²SCAN DFPT permittivity and Born charges with their ground state (10 atoms, 81 k-points, further k-points of its own for the field's response): 72 s on 16 vCPUs (AMD EPYC).", "phonopy, phonon spectrum and thermal properties from given force constants (10 atoms): 4 s on 4 vCPUs (Intel Xeon).", "phonopy, phonon density of states from given force constants (10 atoms): 2 s on 4 vCPUs (Intel Xeon).", "phonopy, phonon dispersion from given force constants (10 atoms): 1 s on 4 vCPUs (Intel Xeon).", "Together these used 6.7 vCPU-hours."]}}